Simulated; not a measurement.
{"series": "Diffusion of Rh along grain boundaries of Cu (fcc)", "what_changes": "the boundary", "about": "These values are gathered from the members' own records, and the series may have further members that aren't given here. A pair of members is compared in the methods that have both. The methods disagree on it if two put it in opposite orders, each by more than any stated margin, and it's otherwise too close to tell if one is within that margin. Signs are counted likewise. A percentage is null where the mean size is within the margin. Agreement between methods doesn't show that they're right.", "quantities": [{"quantity": "activation energy in the easiest direction, in eV", "methods_and_checks": ["r²SCAN forms and saddles in the DFT code, from a learned potential's search, with the other methods as single points on those structures, scaled to their own lattices. They're at 0 K, with one defect in a small periodic cell. Each activation energy counts from the lowest state in its own cell, so a boundary that binds the mover can have a higher one than the crystal and still carry more. H, B, C, N and O were made to travel only as interstitials. This sort missed its lab check, of activation energies in metals. Differences between guests in one metal were off by 0.41 eV, or 148% of their measured size. Differences between metals' self-diffusion were off by 0.50 eV, or 54% of their measured size. Most guests' measurements are of the triple product, which includes segregation, and were compared with the route's top over the guest in the perfect crystal. The median of three of our higher-energy boundaries stood for a polycrystal. Each was taken in its easiest direction, though a real polycrystal needs the harder ones too."], "members": [{"member": "Σ3 (111)[1-10] symmetric tilt boundary", "r²SCAN": 2.31, "PBEsol": 2.42, "RPBE": 2.05}, {"member": "Σ11 (113)[1-10] symmetric tilt boundary", "r²SCAN": 1.57, "PBEsol": 1.67, "RPBE": 1.38}, {"member": "Σ3 (112)[1-10] symmetric tilt boundary", "r²SCAN": 1.44, "PBEsol": 1.54, "RPBE": 1.25}, {"member": "Σ5 (310)[001] symmetric tilt boundary", "r²SCAN": 1.33, "PBEsol": 1.34, "RPBE": 1.05}, {"member": "Σ5 (210)[001] symmetric tilt boundary", "note": "For Rh in place of Cu, with one Cu vacancy, at the boundary: its highest hop along [001] moves 7 atoms at once, by 7.6 Å in all, in a cell only 8.8 Å wide, so its barrier may depend on that width.", "r²SCAN": 1.11, "PBEsol": 1.1, "RPBE": 0.89}], "agreement": {"margin": 0.05, "all methods": {"on_each_member's_sign": {"agree": 5, "disagree": 0}, "on_each_pair's_order": {"agree": 10, "disagree": 0}}, "PBEsol against r²SCAN": {"on_each_member's_sign": {"agree": 5, "disagree": 0}, "on_each_pair's_order": {"agree": 10, "disagree": 0}, "mean_difference": 0.062, "mean_absolute_difference_as_percent_of_the_mean_size": 4.3, "mean_absolute_difference_in_changes_between_members_as_percent_of_their_mean_size": 12.5}, "RPBE against r²SCAN": {"on_each_member's_sign": {"agree": 5, "disagree": 0}, "on_each_pair's_order": {"agree": 10, "disagree": 0}, "mean_difference": -0.228, "mean_absolute_difference_as_percent_of_the_mean_size": 14.7, "mean_absolute_difference_in_changes_between_members_as_percent_of_their_mean_size": 9.5}}}, {"quantity": "segregation energy of the lowest state, in eV (negative where it's bound)", "methods_and_checks": ["r²SCAN forms and saddles in the DFT code, from a learned potential's search, with the other methods as single points on those structures, scaled to their own lattices. They're at 0 K, with one defect in a small periodic cell. Each activation energy counts from the lowest state in its own cell, so a boundary that binds the mover can have a higher one than the crystal and still carry more. H, B, C, N and O were made to travel only as interstitials. This sort missed its lab check, of activation energies in metals. Differences between guests in one metal were off by 0.41 eV, or 148% of their measured size. Differences between metals' self-diffusion were off by 0.50 eV, or 54% of their measured size. Most guests' measurements are of the triple product, which includes segregation, and were compared with the route's top over the guest in the perfect crystal. The median of three of our higher-energy boundaries stood for a polycrystal. Each was taken in its easiest direction, though a real polycrystal needs the harder ones too."], "members": [{"member": "Σ3 (111)[1-10] symmetric tilt boundary", "r²SCAN": 0.02, "PBEsol": 0.03, "RPBE": 0.01}, {"member": "Σ11 (113)[1-10] symmetric tilt boundary", "r²SCAN": -0.03, "PBEsol": -0.02, "RPBE": 0.0}, {"member": "Σ3 (112)[1-10] symmetric tilt boundary", "r²SCAN": -0.08, "PBEsol": -0.08, "RPBE": -0.04}, {"member": "Σ5 (310)[001] symmetric tilt boundary", "r²SCAN": -0.26, "PBEsol": -0.26, "RPBE": -0.12}, {"member": "Σ5 (210)[001] symmetric tilt boundary", "note": "For Rh in place of Cu, with one Cu vacancy, at the boundary: its highest hop along [001] moves 7 atoms at once, by 7.6 Å in all, in a cell only 8.8 Å wide, so its barrier may depend on that width.", "r²SCAN": -0.15, "PBEsol": -0.13, "RPBE": -0.05}], "agreement": {"margin": 0.05, "all methods": {"on_each_member's_sign": {"agree": 1, "disagree": 0, "too_close_to_tell": 4}, "on_each_pair's_order": {"agree": 5, "disagree": 0, "too_close_to_tell": 5}}, "PBEsol against r²SCAN": {"on_each_member's_sign": {"agree": 3, "disagree": 0, "too_close_to_tell": 2}, "on_each_pair's_order": {"agree": 7, "disagree": 0, "too_close_to_tell": 3}, "mean_difference": 0.008, "mean_absolute_difference_as_percent_of_the_mean_size": 7.4, "mean_absolute_difference_in_changes_between_members_as_percent_of_their_mean_size": 7.4}, "RPBE against r²SCAN": {"on_each_member's_sign": {"agree": 1, "disagree": 0, "too_close_to_tell": 4}, "on_each_pair's_order": {"agree": 5, "disagree": 0, "too_close_to_tell": 5}, "mean_difference": 0.06, "mean_absolute_difference_as_percent_of_the_mean_size": 59.3, "mean_absolute_difference_in_changes_between_members_as_percent_of_their_mean_size": 54.4}}}, {"quantity": "activation energy in the easiest direction less the perfect crystal's, in eV", "methods_and_checks": ["r²SCAN forms and saddles in the DFT code, from a learned potential's search, with the other methods as single points on those structures, scaled to their own lattices. They're at 0 K, with one defect in a small periodic cell. Each activation energy counts from the lowest state in its own cell, so a boundary that binds the mover can have a higher one than the crystal and still carry more. H, B, C, N and O were made to travel only as interstitials. This sort missed its lab check, of activation energies in metals. Differences between guests in one metal were off by 0.41 eV, or 148% of their measured size. Differences between metals' self-diffusion were off by 0.50 eV, or 54% of their measured size. Most guests' measurements are of the triple product, which includes segregation, and were compared with the route's top over the guest in the perfect crystal. The median of three of our higher-energy boundaries stood for a polycrystal. Each was taken in its easiest direction, though a real polycrystal needs the harder ones too."], "members": [{"member": "Σ3 (111)[1-10] symmetric tilt boundary", "r²SCAN": -0.07, "PBEsol": -0.07, "RPBE": -0.06}, {"member": "Σ11 (113)[1-10] symmetric tilt boundary", "r²SCAN": -0.82, "PBEsol": -0.83, "RPBE": -0.73}, {"member": "Σ3 (112)[1-10] symmetric tilt boundary", "r²SCAN": -0.95, "PBEsol": -0.95, "RPBE": -0.86}, {"member": "Σ5 (310)[001] symmetric tilt boundary", "r²SCAN": -1.05, "PBEsol": -1.16, "RPBE": -1.06}, {"member": "Σ5 (210)[001] symmetric tilt boundary", "note": "For Rh in place of Cu, with one Cu vacancy, at the boundary: its highest hop along [001] moves 7 atoms at once, by 7.6 Å in all, in a cell only 8.8 Å wide, so its barrier may depend on that width.", "r²SCAN": -1.27, "PBEsol": -1.4, "RPBE": -1.22}], "agreement": {"margin": 0.05, "all methods": {"on_each_member's_sign": {"agree": 5, "disagree": 0}, "on_each_pair's_order": {"agree": 10, "disagree": 0}}, "PBEsol against r²SCAN": {"on_each_member's_sign": {"agree": 5, "disagree": 0}, "on_each_pair's_order": {"agree": 10, "disagree": 0}, "mean_difference": -0.05, "mean_absolute_difference_as_percent_of_the_mean_size": 6.0, "mean_absolute_difference_in_changes_between_members_as_percent_of_their_mean_size": 14.1}, "RPBE against r²SCAN": {"on_each_member's_sign": {"agree": 5, "disagree": 0}, "on_each_pair's_order": {"agree": 10, "disagree": 0}, "mean_difference": 0.046, "mean_absolute_difference_as_percent_of_the_mean_size": 6.0, "mean_absolute_difference_in_changes_between_members_as_percent_of_their_mean_size": 10.6}}}, {"quantity": "activation energy of that mover's dilute flux in the easiest direction less the perfect crystal's, in eV (with the segregation energy counted)", "methods_and_checks": ["r²SCAN forms and saddles in the DFT code, from a learned potential's search, with the other methods as single points on those structures, scaled to their own lattices. They're at 0 K, with one defect in a small periodic cell. Each activation energy counts from the lowest state in its own cell, so a boundary that binds the mover can have a higher one than the crystal and still carry more. H, B, C, N and O were made to travel only as interstitials. This sort missed its lab check, of activation energies in metals. Differences between guests in one metal were off by 0.41 eV, or 148% of their measured size. Differences between metals' self-diffusion were off by 0.50 eV, or 54% of their measured size. Most guests' measurements are of the triple product, which includes segregation, and were compared with the route's top over the guest in the perfect crystal. The median of three of our higher-energy boundaries stood for a polycrystal. Each was taken in its easiest direction, though a real polycrystal needs the harder ones too."], "members": [{"member": "Σ3 (111)[1-10] symmetric tilt boundary", "r²SCAN": -0.05, "PBEsol": -0.05, "RPBE": -0.05}, {"member": "Σ11 (113)[1-10] symmetric tilt boundary", "r²SCAN": -0.85, "PBEsol": -0.85, "RPBE": -0.72}, {"member": "Σ3 (112)[1-10] symmetric tilt boundary", "r²SCAN": -1.03, "PBEsol": -1.03, "RPBE": -0.9}, {"member": "Σ5 (310)[001] symmetric tilt boundary", "r²SCAN": -1.31, "PBEsol": -1.41, "RPBE": -1.19}, {"member": "Σ5 (210)[001] symmetric tilt boundary", "note": "For Rh in place of Cu, with one Cu vacancy, at the boundary: its highest hop along [001] moves 7 atoms at once, by 7.6 Å in all, in a cell only 8.8 Å wide, so its barrier may depend on that width.", "r²SCAN": -1.42, "PBEsol": -1.53, "RPBE": -1.27}], "agreement": {"margin": 0.05, "all methods": {"on_each_member's_sign": {"agree": 4, "disagree": 0, "too_close_to_tell": 1}, "on_each_pair's_order": {"agree": 10, "disagree": 0}}, "PBEsol against r²SCAN": {"on_each_member's_sign": {"agree": 4, "disagree": 0, "too_close_to_tell": 1}, "on_each_pair's_order": {"agree": 10, "disagree": 0}, "mean_difference": -0.042, "mean_absolute_difference_as_percent_of_the_mean_size": 4.5, "mean_absolute_difference_in_changes_between_members_as_percent_of_their_mean_size": 10.0}, "RPBE against r²SCAN": {"on_each_member's_sign": {"agree": 4, "disagree": 0, "too_close_to_tell": 1}, "on_each_pair's_order": {"agree": 10, "disagree": 0}, "mean_difference": 0.106, "mean_absolute_difference_as_percent_of_the_mean_size": 11.4, "mean_absolute_difference_in_changes_between_members_as_percent_of_their_mean_size": 9.7}}}]}